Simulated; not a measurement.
{"material": "Pm-3m LaCd(100) on P4₂/mnm FeGa₃(001)", "family": "metals on semiconductors and insulators", "design": {"substrate": "FeGa3", "film": "LaCd", "fit": 1}, "method": "One abrupt interface between two stoichiometric slabs in vacuum, at 0 K, with the film strained to the substrate. Indices are on the axes of each space group's standard setting. Each crystal was relaxed beforehand in r²SCAN+rVV10 in VASP. The learned potential PET-MAD ranked its faces and endings, and with D3 chose the arrangement, and but for magnetic metals and some other magnets set the film's thinning and inner displacements and each slab's far face, which DFT holds as they are. r²SCAN+rVV10 in our DFT code (PAW, 480 eV, dipole correction) relaxed up to 6 Å on each side of the interface, and the same atoms of each slab alone, for up to three pairs of endings. The values are those of the pair with the highest work of separation less the cost of its two cuts, which is the potential's less what the bare slabs gain in DFT. Band edges are those of the unstrained bulk crystals in HSE06, plus any spin–orbit shift from r²SCAN in VASP, lined up by the atoms' potentials in each slab's middle, and followed to the interface along any field there.", "check_against_measurements": {"summary": "The barriers were compared with published measurements on 249 pairs, whatever face was measured and with a pair's two barriers related by its measured gap, and were 0.45 eV off for electrons and 0.53 for holes (root mean square), with the largest misses on wide gaps. Their differences between two substrates under one metal beat predicting none, though for electrons only narrowly without the gaps of over 5 eV, but those between two metals on one substrate didn't: they were 0.44 eV off against 0.38, though 70% of those measured at 0.2 eV or more had the right sign. The works were compared with those of 62 pairs, mostly from liquid drops on ceramics or glass and then raised by 28% (the median by which the solid metals' calculated surface energies exceed their liquids' measured surface tensions), and were 0.76 J/m² too high on average, most of all on nitrides, SiC and diamond, and their differences were worse than predicting none (1.04 against 0.54 J/m²). The dipole is unchecked. Where two metals' barriers were calculated to differ by 0.65 eV or more, the measured difference was typically a third of that, so a ranking of metals is the calculation's, and may not hold in real contacts. The 25 electron barriers that were calculated at 0.6 eV or less, with 1.5 eV or more for holes, were 0.5 eV too low on average. About a fifth of the library was added after this comparison: most of its magnets, ordered alloys and semimetals, every crystal of over 24 atoms, and those with Pr, Nd or a noble gas. Eleven electron barriers with those metals, seven of them Cr's, were then 0.77 eV off, or 0.43 without Cr on BN, which was 2.2 eV too low. Three more were stopped unfinished.", "properties": {"electron barrier": {"bar": "missed, with an error in a change of substrate of 0.63 eV, against a bar of 0.40 and 1.31 for predicting no change", "least_change_taken_as_resolved": "0.65 eV"}, "hole barrier": {"bar": "missed, with an error in a change of substrate of 0.80 eV, against a bar of 0.40 and 1.71 for predicting no change", "least_change_taken_as_resolved": "0.8 eV"}}, "failed": {"a barrier's change between two metals on one substrate": "an error of 0.44 eV, against a bar of 0.40 and 0.38 for predicting no change", "work of separation": "an error in a change of 1.04 J/m², against a bar of 0.45 and 0.54 for predicting no change"}}, "known_limit": "Against measurements of liquid metals on crystals with a gap, this method's works of separation did worse than predicting no change. They are those of ideal, clean faces, and can be many times the measured ones, above all on diamond, SiC and nitrides.", "warnings": ["Nothing tests how far the two crystals would react in time, or whether this interface could be grown. Other faces, endings or oxygen contents can give very different values."], "caution": "Some of these results are doubtful; see the notes after them.", "substrate": {"formula": "FeGa3", "space_group": "P4_2/mnm", "lattice_lengths_A": [6.168, 6.168, 6.461], "face": "(001)", "cells_in_the_ending": 1, "outer_planes_before_relaxing": "Ga₂, Fe₂Ga₂ at 1.7 Å (the cut goes through a plane of Ga₄, and leaves it partly filled, with Ga₂)", "on_the_relaxed_bare_face": "each element's outermost atom lies at a depth of 0.0 Å for Ga and 1.3 Å for Fe", "hse06_gap_eV": 0.92, "r2scan_rvv10_gap_without_spin_orbit_coupling_eV": 0.58, "spin_orbit_coupling_included": true, "bare_ionisation_energy_eV": 4.7, "bare_electron_affinity_eV": 3.78}, "film": {"formula": "LaCd", "space_group": "Pm-3m", "lattice_lengths_A": [3.905, 3.905, 3.905], "face": "(100)", "cells_in_the_ending": 1, "outer_planes_before_relaxing": "La, Cd at 2.0 Å", "on_the_relaxed_bare_face": "each element's outermost atom lies at a depth of 0.0 Å for La and 1.8 Å for Cd", "note": "The lattice lengths are the unstrained crystal's, and the bare levels the strained film's.", "bare_work_function_eV": 2.85}, "fit": "5 cells of LaCd(100) on 2 of FeGa₃(001), with [02-1] along [110], in 76.1 Å² and 142 atoms; the film is strained by −0.1% and −0.1% in the plane and +0.2% along its normal", "values": {"electron_barrier_eV": 0.57, "hole_barrier_eV": 0.35, "work_of_separation_J_per_m2": 2.94, "shortest_distance_across_A": 2.84, "interface_dipole_eV": -1.5}, "standard_errors": {"work_of_separation_J_per_m2": 0.01, "electron_barrier_eV": 0.08, "hole_barrier_eV": 0.08, "interface_dipole_eV": 0.04, "shortest_distance_across_A": 0.22}, "definitions": {"electron_barrier_eV": "The substrate's conduction edge less the Fermi level.", "hole_barrier_eV": "The Fermi level less the substrate's valence edge.", "work_of_separation_J_per_m2": "The energy to part the interface into two relaxed slabs, with the film still strained.", "shortest_distance_across_A": "The shortest distance between an atom of the substrate and one of the film.", "interface_dipole_eV": "How far joining raises the film's levels against the substrate's, from where a common vacuum level puts them.", "standard_errors": "Rough allowances for tied endings, a field in a slab, charge in r²SCAN's bands or a semimetal's gap on the k-mesh. They aren't statistical, and leave out the method's own error."}, "search": ["the learned potential PET-MAD, with D3's dispersion, relaxed 48 placings of 4 pairs of endings, and has a work of separation of 3.11 J/m² for this one", "FeGa₃ ends, before relaxing and in one cell of its face, in Ga₂, Fe₂Ga₂ at 1.7 Å (the cut goes through a plane of Ga₄, and leaves it partly filled, with Ga₂)", "LaCd ends, before relaxing and in one cell of its face, in La, Cd at 2.0 Å"], "other_endings": ["in the same DFT with FeGa₃ ending in another arrangement of the same planes, which ranks 0.06 J/m² behind: electron barrier 0.40 eV, hole barrier 0.52 eV, dipole −1.42 eV and work of separation 2.92 J/m², with a bare ionisation energy of 4.79 eV for FeGa₃ and La–Fe nearest across (its joined cell's furthest atom, of Ga, moved 3.29 Å; less sure, for states deep in a bare slab's gap and a rearranged joined cell)", "in the same DFT with LaCd ending in Cd, La at 2.0 Å, which ranks 0.72 J/m² behind: electron barrier 0.52 eV, hole barrier 0.41 eV, dipole −0.32 eV and work of separation 2.22 J/m², with a bare work function of 3.97 eV for LaCd and Cd–Ga nearest across (its joined cell's furthest atom, of Cd, moved 1.73 Å; less sure, for a rearranged joined cell and a slab that may have changed form)", "another pair of endings ties with the first, in this ranking or in the potential's alone, so its values could have come first"], "bonding": "shortest distance across 2.84 Å (La–Fe, the film's atom first); contacts within 1.17 times their covalent radii and 0.7 Å of both atoms' shortest: La–Fe 7.9 per nm² at 2.84–3.26 Å, La–Ga 32.9 per nm² at 2.95–3.42 Å", "structure": {"cell_A": [[6.168, 6.168, 0.0], [-6.168, 6.168, 0.0], [0.0, 0.0, 46.08]], "symbols": "Ga Ga Fe Fe Ga Ga Ga Ga Ga Ga Fe Fe Ga Ga Ga Ga Ga Ga Fe Fe Ga Ga Ga Ga Ga Ga Fe Fe Ga Ga Ga Ga Ga Ga Fe Fe Ga Ga Ga Ga Ga Ga Fe Fe Ga Ga Ga Ga Ga Ga Fe Fe Ga Ga Ga Ga Ga Ga Fe Fe Ga Ga Ga Ga Ga Ga Fe Fe Ga Ga Ga Ga Ga Ga Fe Fe Ga Ga Ga Ga Ga Ga Fe Fe Ga Ga Ga Ga Ga Ga Fe Fe Ga Ga Ga Ga Ga Ga Fe Fe Ga Ga Ga Ga Ga Ga Fe Fe Ga Ga Ga Ga Cd La Cd La Cd La Cd La Cd La Cd La Cd La Cd La Cd La Cd La Cd La Cd La Cd La Cd La Cd La", "substrate_atoms": 112, "positions_from_the_learned_potential_A": [[-1.87, 9.63, 6.62], [-0.97, 7.21, 6.51], [5.19, 5.21, 7.83], [0.89, 0.9, 7.97], [0.48, 3.2, 7.7], [-3.17, 6.12, 7.65], [0.97, 5.2, 9.41], [-0.98, 7.16, 9.42], [-2.11, 10.21, 9.54], [-4.01, 8.25, 9.54], [-2.12, 8.29, 11.11], [2.13, 4.04, 11.12], [0.0, 3.09, 11.08], [-3.08, 6.16, 11.09], [2.13, 2.13, 12.64], [4.04, 4.04, 12.64], [-0.96, 7.13, 12.81], [0.96, 5.21, 12.81], [5.2, 5.2, 14.34], [0.97, 0.97, 14.34], [0.0, 3.08, 14.34], [-3.08, 6.17, 14.34], [0.96, 5.21, 15.87], [-0.96, 7.13, 15.87], [4.04, 4.04, 16.04], [2.13, 2.13, 16.04], [-2.12, 8.29, 17.57], [2.12, 4.05, 17.57], [0.0, 3.08, 17.57], [-3.08, 6.17, 17.57], [2.13, 2.13, 19.1], [4.04, 4.04, 19.1], [-0.96, 7.13, 19.27], [0.96, 5.21, 19.27], [5.2, 5.2, 20.8], [0.97, 0.97, 20.8], [0.0, 3.08, 20.8], [-3.08, 6.17, 20.8], [0.96, 5.21, 22.33], [-0.96, 7.13, 22.33], [4.04, 4.04, 22.5], [2.13, 2.13, 22.5], [-2.12, 8.29, 24.02], [2.12, 4.04, 24.04], [-0.0, 3.09, 24.06], [-3.08, 6.17, 24.06], [2.12, 2.17, 25.65], [-2.1, 10.21, 25.55], [-0.93, 7.09, 25.64], [0.97, 5.08, 25.84], [-0.91, 11.4, 27.23], [-5.22, 7.11, 27.25], [0.01, 3.09, 27.59], [-3.08, 6.18, 27.2], [-1.14, 7.22, 28.63], [3.83, 3.92, 28.57], [-1.87, 3.47, 6.62], [-0.97, 1.05, 6.51], [-0.97, 5.21, 7.83], [0.89, 7.07, 7.97], [0.48, 9.37, 7.7], [3.0, 6.12, 7.65], [-5.19, 5.2, 9.41], [-0.98, 0.99, 9.42], [-2.11, 4.05, 9.54], [2.16, 8.25, 9.54], [4.05, 8.29, 11.11], [-4.04, 4.04, 11.12], [0.0, 9.26, 11.08], [3.09, 6.16, 11.09], [2.13, 8.29, 12.64], [-2.13, 4.04, 12.64], [-0.96, 0.96, 12.81], [-5.21, 5.21, 12.81], [-0.97, 5.2, 14.34], [0.97, 7.13, 14.34], [0.0, 9.25, 14.34], [3.08, 6.17, 14.34], [-5.21, 5.21, 15.87], [-0.96, 0.96, 15.87], [-2.13, 4.04, 16.04], [2.13, 8.29, 16.04], [-2.12, 2.12, 17.57], [-4.05, 4.05, 17.57], [0.0, 9.25, 17.57], [3.08, 6.17, 17.57], [2.13, 8.29, 19.1], [-2.13, 4.04, 19.1], [-0.96, 0.96, 19.27], [-5.21, 5.21, 19.27], [-0.97, 5.2, 20.8], [0.97, 7.13, 20.8], [0.0, 9.25, 20.8], [3.08, 6.17, 20.8], [-5.21, 5.21, 22.33], [-0.96, 0.96, 22.33], [-2.13, 4.04, 22.5], [2.13, 8.29, 22.5], [-2.12, 2.13, 24.03], [-4.05, 4.05, 24.02], [-0.0, 9.25, 24.03], [3.09, 6.17, 24.06], [2.1, 8.3, 25.54], [-2.13, 3.99, 25.65], [-0.98, 1.1, 25.84], [-5.24, 5.26, 25.63], [-0.95, 5.23, 27.25], [0.91, 7.11, 27.22], [-0.01, 9.25, 27.25], [3.08, 6.16, 27.17], [-5.02, 5.13, 28.63], [2.34, 8.44, 28.54], [2.48, 8.04, 39.57], [4.95, 6.81, 37.74], [2.49, 8.05, 35.78], [5.0, 6.75, 33.76], [2.63, 7.96, 31.82], [4.95, 6.89, 29.6], [-4.92, 5.58, 39.57], [-2.45, 4.34, 37.74], [-4.91, 5.58, 35.78], [-2.49, 4.29, 33.81], [-4.82, 5.62, 31.9], [-2.1, 4.4, 29.7], [-1.22, 6.81, 39.57], [1.25, 5.58, 37.74], [-1.21, 6.81, 35.78], [1.24, 5.65, 33.8], [-1.29, 6.71, 31.9], [1.23, 5.46, 29.61], [3.71, 4.34, 39.57], [0.01, 9.28, 37.74], [3.72, 4.35, 35.78], [0.01, 9.28, 33.92], [3.58, 4.44, 31.82], [0.0, 9.26, 30.41], [0.01, 3.11, 39.57], [-3.69, 8.04, 37.74], [0.02, 3.11, 35.78], [-3.63, 8.08, 33.8], [0.04, 3.13, 31.99], [-4.07, 7.94, 29.72]], "relaxed_positions_A": [[-1.87, 9.63, 6.62], [-0.97, 7.21, 6.51], [5.19, 5.21, 7.83], [0.89, 0.9, 7.97], [0.48, 3.2, 7.7], [-3.17, 6.12, 7.65], [0.97, 5.2, 9.41], [-0.98, 7.16, 9.42], [-2.11, 10.21, 9.54], [-4.01, 8.25, 9.54], [-2.12, 8.29, 11.11], [2.13, 4.04, 11.12], [0.0, 3.09, 11.08], [-3.08, 6.16, 11.09], [2.13, 2.13, 12.64], [4.04, 4.04, 12.64], [-0.96, 7.13, 12.81], [0.96, 5.21, 12.81], [5.2, 5.2, 14.34], [0.97, 0.97, 14.34], [0.0, 3.08, 14.34], [-3.08, 6.17, 14.34], [0.96, 5.21, 15.87], [-0.96, 7.13, 15.87], [4.04, 4.04, 16.04], [2.13, 2.13, 16.04], [-2.12, 8.29, 17.57], [2.12, 4.05, 17.57], [0.0, 3.08, 17.57], [-3.08, 6.17, 17.57], [2.13, 2.13, 19.1], [4.04, 4.04, 19.1], [-0.96, 7.13, 19.27], [0.96, 5.21, 19.27], [5.2, 5.2, 20.8], [0.97, 0.97, 20.8], [0.0, 3.08, 20.8], [-3.08, 6.17, 20.8], [0.96, 5.21, 22.33], [-0.96, 7.13, 22.33], [4.04, 4.04, 22.5], [2.13, 2.13, 22.5], [-2.12, 8.29, 24.02], [2.12, 4.04, 24.03], [0.0, 3.09, 24.07], [-3.08, 6.17, 24.06], [2.13, 2.18, 25.65], [-2.1, 10.2, 25.53], [-0.93, 7.11, 25.66], [0.97, 5.08, 25.84], [-0.93, 11.4, 27.23], [-5.22, 7.11, 27.27], [0.01, 3.09, 27.6], [-3.08, 6.17, 27.17], [-1.11, 7.22, 28.63], [3.84, 3.84, 28.52], [-1.87, 3.47, 6.62], [-0.97, 1.05, 6.51], [-0.97, 5.21, 7.83], [0.89, 7.07, 7.97], [0.48, 9.37, 7.7], [3.0, 6.12, 7.65], [-5.19, 5.2, 9.41], [-0.98, 0.99, 9.42], [-2.11, 4.05, 9.54], [2.16, 8.25, 9.54], [4.05, 8.29, 11.11], [-4.04, 4.04, 11.12], [0.0, 9.26, 11.08], [3.09, 6.16, 11.09], [2.13, 8.29, 12.64], [-2.13, 4.04, 12.64], [-0.96, 0.96, 12.81], [-5.21, 5.21, 12.81], [-0.97, 5.2, 14.34], [0.97, 7.13, 14.34], [0.0, 9.25, 14.34], [3.08, 6.17, 14.34], [-5.21, 5.21, 15.87], [-0.96, 0.96, 15.87], [-2.13, 4.04, 16.04], [2.13, 8.29, 16.04], [-2.12, 2.12, 17.57], [-4.05, 4.05, 17.57], [0.0, 9.25, 17.57], [3.08, 6.17, 17.57], [2.13, 8.29, 19.1], [-2.13, 4.04, 19.1], [-0.96, 0.96, 19.27], [-5.21, 5.21, 19.27], [-0.97, 5.2, 20.8], [0.97, 7.13, 20.8], [0.0, 9.25, 20.8], [3.08, 6.17, 20.8], [-5.21, 5.21, 22.33], [-0.96, 0.96, 22.33], [-2.13, 4.04, 22.5], [2.13, 8.29, 22.5], [-2.12, 2.13, 24.04], [-4.04, 4.05, 24.02], [0.0, 9.25, 24.01], [3.09, 6.17, 24.03], [2.1, 8.3, 25.53], [-2.13, 3.99, 25.65], [-0.97, 1.1, 25.84], [-5.24, 5.23, 25.66], [-0.94, 5.23, 27.27], [0.93, 7.1, 27.23], [0.0, 9.25, 27.21], [3.09, 6.17, 27.11], [-5.05, 5.12, 28.63], [2.33, 8.5, 28.51], [2.47, 8.03, 39.64], [4.93, 6.79, 37.82], [2.48, 8.03, 35.86], [5.0, 6.74, 33.85], [2.62, 7.92, 31.93], [4.91, 6.9, 29.63], [-4.93, 5.56, 39.64], [-2.47, 4.32, 37.82], [-4.92, 5.56, 35.86], [-2.52, 4.29, 33.86], [-4.84, 5.65, 31.92], [-2.11, 4.41, 29.73], [-1.23, 6.79, 39.64], [1.23, 5.56, 37.82], [-1.22, 6.79, 35.86], [1.19, 5.62, 33.86], [-1.31, 6.69, 31.92], [1.28, 5.46, 29.64], [3.7, 4.33, 39.64], [-0.0, 9.26, 37.82], [3.71, 4.33, 35.86], [0.01, 9.26, 33.89], [3.57, 4.44, 31.93], [0.0, 9.26, 30.45], [-0.0, 3.09, 39.64], [-3.7, 8.02, 37.82], [0.01, 3.09, 35.86], [-3.63, 8.06, 33.86], [0.01, 3.1, 32.02], [-4.05, 7.93, 29.73]], "largest_force_eV_per_A": 0.052}, "notes_on_the_results": {"warnings": ["FeGa₃'s bare levels, and so the dipole, are those of its partly filled plane, and may be far from a real surface's. So may the line-up, where the crystals hardly bond.", "The joined cell has rearranged, moving an atom of Ga in FeGa₃ by 2.9 Å, and another search could end elsewhere."]}, "run_times": ["structure search with the learned potential PET-MAD and D3 (142 atoms): 328 s on 16 vCPUs (Intel Xeon).", "r²SCAN+rVV10 potentials and edges of a bulk crystal in our DFT code (16 atoms): 7 s on 16 vCPUs (AMD EPYC).", "HSE06 band edges of a bulk crystal in our DFT code (16 atoms): 9 s on 60 vCPUs (AMD EPYC).", "r²SCAN+rVV10 relaxation of a slab in our DFT code, 4 runs (112 to 142 atoms): 139 to 683 s each on 16 vCPUs (Intel Xeon).", "r²SCAN+rVV10 single point of a slab in our DFT code, 2 runs (142 atoms): 367 to 609 s each on 60 vCPUs (Intel Xeon).", "r²SCAN+rVV10 single point of a slab in our DFT code, 2 runs (112 atoms): 147 to 313 s each on 16 vCPUs (AMD EPYC, Intel Xeon).", "r²SCAN+rVV10 relaxation of a slab in our DFT code, 4 runs (30 to 142 atoms): 134 to 3,834 s each on 16 vCPUs (AMD EPYC, Intel Xeon).", "r²SCAN+rVV10 single point of a slab in our DFT code, 2 runs (30 atoms): 95 to 103 s each on 16 vCPUs (AMD EPYC).", "r²SCAN+rVV10 single point of a slab in our DFT code (142 atoms): 1,248 s on 60 vCPUs (AMD EPYC)."]}